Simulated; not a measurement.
{"property": "binding of a point defect to a dislocation", "host": "Cu", "host_structure": "fcc", "dislocation": "1/2⟨110⟩ edge dislocation", "burgers_vector": "1/2⟨110⟩, 2.52 Å long", "line": "⟨112⟩", "glide_plane": "{111}", "defect": "Au in place of Cu", "series": ["Substitutes for Cu, and its vacancy, at the 1/2⟨110⟩ edge dislocation in Cu, by defect", "Au in place of Cu at the dislocations of Cu, by dislocation", "Substitutional Au at the 1/2⟨110⟩ edge dislocation in fcc elements, by host"], "definition": "The defect's energy in the perfect crystal less that at its best place found at the core, each over the same cell without it, so that a positive value means attraction. The defect is defined by the atoms added and removed, and may take any shape.", "cell": "A periodic cell of 744 atoms, 8.7 Å long along the line, has two straight dislocations of opposite sign. Each lies 22 Å from the nearest other, and the cell was strained to cancel its mean normal stresses across the line, which leaves shear stresses of up to 0.7 GPa. Like dislocations repeat every 39 Å on a glide plane, which makes a split or spread core narrower than a lone one. One dislocation takes the defect.", "method": "Plane-wave PAW DFT in our DFT code, at 0 K, with no vibrations or spin–orbit coupling. Every run has a cutoff of 330 eV (the middle of its fade, and below the program's default for many elements), with our DFT code's larger frozen core for Cu, and Gaussian smearing of 0.25 eV. PBEsol relaxed the structures, at its own lattice. The values in r²SCAN and RPBE are single points on those, scaled to each one's own volume. Each supercell's energy follows our DFT code's search for lower electronic states, magnetic ones included. The reference is a perfect supercell of 288 atoms with the same length along the line. Forces are under 0.02 eV/Å, with the atoms over 10 Å across the line from the defect held, on a 1×1×2 k-mesh that is shifted by a quarter step. Half-shifted meshes of 2×2×7 and 3×3×7 in the two cells, run from the same moments with no new search, change PBEsol's binding by +0.00 eV, which is added to each method's value. They also decide between places within 0.08 eV.", "search": "At the core the learned potential PET-MAD made 47 relaxations, from unlike sites and from random leaps. DFT relaxed 6 structures: the lowest of those and some sites picked for their strain or bonding. The perfect crystal was searched likewise, with 1 in DFT.", "known_errors": "This kind of calculation narrowly missed its check against measurements. r²SCAN gave 9 of 13 bindings within a factor of 1.5 (median error 18%), while H in Al, N in Fe, O in Ta and Ag in Al were 36 to 70% too weak. Differences between like cases had 13 of 16 signs right, but a median error of 53%, where 50% was allowed. That covers only the hosts Al, Fe, Ni, Cu, Ag, Ta and W. In a test with embedded-atom potentials, this cell bound a vacancy 16% more strongly in Al and 26% more strongly in Cu than a cell over twice as wide. In 5 DFT repeats, a line at least half as long again changed the binding by 0.015 eV (3%) on average. In 11 random cases, a search twice as wide and from another seed changed none by over 0.03 eV (3%). On nine bindings in Al, Cu, Mo and W, eight of them in smaller cells, r²SCAN in VASP differed by 0.012 eV (2%) on average, and by at most 0.035 eV (9%). On 27 in Al, Nb and Ta it differed by 0.029 eV (4%) on average, and most for Fe, whose moments differed too: by 0.12 eV (14%) in Ta, and by 0.23 eV in Nb, where our DFT code found no binding. In 58 tests of r²SCAN, PBEsol and RPBE on small cells, these settings gave forces within 0.5% of those at 600 eV with the default cores.", "binding_energy_eV": {"PBEsol": 0.27, "r²SCAN": 0.27, "RPBE": 0.21}, "agreement": "All find attraction. They span 0.06 eV, or 24% of their mean size.", "by_place": {"about": "PBEsol's binding at each unlike place that it relaxed, on the relaxations' mesh, plus the finer meshes' change of the best place's binding. So the other rows can be 0.1 eV off.", "columns": ["x from the core's middle (Å)", "y", "the clean site's volume (% over the crystal's)", "nearest atoms", "binding (eV)"], "rows": [[4.1, 1.3, 5.9, "13 Cu at 2.53–2.98 Å", 0.27], [-4.0, 1.3, 5.8, "13 Cu at 2.53–3.01 Å", 0.27], [-5.3, 1.3, 5.8, "13 Cu at 2.53–2.93 Å", 0.26], [15.9, -0.4, 0.0, "12 Cu at 2.58–2.59 Å", 0.0, "between the dislocations"], [4.8, -0.8, -2.5, "11 Cu at 2.48–2.63 Å", -0.18], [-4.8, -2.9, -2.6, "12 Cu at 2.52–2.62 Å", -0.19]]}, "structures_in_PBEsol": {"about": "Of the main states. Atoms are given in Å from the guest, with z along the line, and at the core y normal to {111}. The crystal's nearest neighbours are 2.52 Å apart. A Löwdin charge depends on its basis, and suits only a comparison of the two places.", "clean_core": {"atoms_unlike_the_crystal's_by_common_neighbour_analysis_in_4.36_ang_of_line": {"bcc": 2, "hcp": 10, "other": 8}}, "at_the_core": {"ang_from_the_core's_middle": 4.3, "side": "away from the extra half-plane (stretched)", "clean_site's_Voronoi_volume_percent_over_the_crystal's": 5.9, "nearest_atoms": "13 Cu at 2.53–2.98 Å", "ang_off_its_site": 0.01, "host_atoms_that_moved_over_0.3_bonds": 0, "Lowdin_charge_e": 0.13, "moment_added_to_the_cell_muB": 0.0, "atoms": ["Au 0.00 0.00 0.00", "Cu -0.49 -2.19 -1.17", "Cu 0.75 -2.17 1.14", "Cu 1.34 2.11 0.60", "Cu -1.43 2.06 0.64", "Cu 1.42 0.02 2.17", "Cu -1.40 -0.02 -2.20", "Cu -0.03 2.05 -1.62", "Cu -1.42 0.00 2.27", "Cu 1.43 0.04 -2.28", "Cu -2.76 0.00 0.06", "Cu 2.76 0.09 -0.10", "Cu -1.66 -2.10 0.98", "Cu 1.92 -2.05 -1.00", "Cu -0.03 2.01 2.77", "Cu -2.71 2.01 -1.56", "Cu 2.62 2.11 -1.62", "Cu -2.87 -2.08 -1.25"]}, "in_the_perfect_crystal": {"nearest_atoms": "12 Cu at 2.58–2.59 Å", "ang_off_its_site": 0.0, "host_atoms_that_moved_over_0.3_bonds": 0, "Lowdin_charge_e": 0.14, "moment_added_to_the_cell_muB": 0.0, "atoms": ["Au 0.00 0.00 0.00", "Cu -1.30 0.00 2.23", "Cu -1.30 0.00 -2.23", "Cu 1.30 0.00 -2.23", "Cu 1.30 0.00 2.23", "Cu -1.29 -2.11 -0.74", "Cu 1.29 -2.11 -0.74", "Cu 1.29 2.11 0.74", "Cu -1.29 2.11 0.74", "Cu 0.00 -2.11 1.50", "Cu 0.00 2.11 -1.50", "Cu 2.59 0.00 0.00", "Cu -2.59 0.00 0.00", "Cu 0.00 -2.06 -2.90", "Cu 0.00 2.07 2.90", "Cu 2.53 2.06 -1.46", "Cu -2.53 -2.06 1.46", "Cu 2.53 -2.06 1.46", "Cu -2.53 2.06 -1.46"]}}, "run_times": ["PBEsol relaxation of the host alone in the dipole's cell, with a search for lower electronic states, in our DFT code (744 atoms): 177 s on one H200.", "a search of a defect's sites and shapes, with the learned potential PET-MAD, 2 runs (288 to 744 atoms): 93 to 155 s each on 16 vCPUs (Intel Xeon).", "PBEsol relaxation of the defect in the dipole's cell, with a search for lower electronic states, in our DFT code (744 atoms): 177 s on one H100.", "PBEsol relaxation of the defect in the dipole's cell, with a search for lower electronic states, in our DFT code, 5 runs (744 atoms): 158 to 168 s each on one H200.", "PBEsol single point of the host alone in the dipole's cell, on a finer mesh, in our DFT code (744 atoms): 81 s on one H200.", "PBEsol single point of the defect in the dipole's cell, on a finer mesh, in our DFT code, 2 runs (744 atoms): 82 to 85 s each on one H200.", "PBEsol single point of the defect in the dipole's cell, on a finer mesh, in our DFT code (744 atoms): 112 s on one H100.", "r²SCAN single point of the defect in the dipole's cell, with a search for lower electronic states, in our DFT code (744 atoms): 254 s on one H200.", "r²SCAN single point of the host alone in the dipole's cell, with a search for lower electronic states, in our DFT code (744 atoms): 252 s on one H200.", "RPBE single point of the defect in the dipole's cell, with a search for lower electronic states, in our DFT code (744 atoms): 153 s on one H200.", "RPBE single point of the host alone in the dipole's cell, with a search for lower electronic states, in our DFT code (744 atoms): 149 s on one H200.", "PBEsol relaxation of the host alone in the perfect supercell, with a search for lower electronic states, in our DFT code (288 atoms): 675 s on 16 vCPUs (AMD EPYC).", "PBEsol relaxation of the defect in the perfect supercell, with a search for lower electronic states, in our DFT code (288 atoms): 747 s on 16 vCPUs (AMD EPYC).", "PBEsol single point of the host alone in the perfect supercell, on a finer mesh, in our DFT code (288 atoms): 26 s on one H200.", "PBEsol single point of the defect in the perfect supercell, on a finer mesh, in our DFT code (288 atoms): 27 s on one H200.", "r²SCAN single point of the defect in the perfect supercell, with a search for lower electronic states, in our DFT code (288 atoms): 1,733 s on 16 vCPUs (AMD EPYC).", "r²SCAN single point of the host alone in the perfect supercell, with a search for lower electronic states, in our DFT code (288 atoms): 1,146 s on 16 vCPUs (AMD EPYC).", "RPBE single point of the defect in the perfect supercell, with a search for lower electronic states, in our DFT code (288 atoms): 739 s on 16 vCPUs (AMD EPYC).", "RPBE single point of the host alone in the perfect supercell, with a search for lower electronic states, in our DFT code (288 atoms): 707 s on 16 vCPUs (AMD EPYC)."]}